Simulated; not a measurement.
{"formula": "GdTeAt", "space_group": "Pmmn", "property": "band gap", "method": {"name": "HSE06, without phonons or spin–orbit coupling, but for the values that name the coupling", "program": "dft", "known_error": "We have no test against measurement on compounds of Po or At, and in our tests on 56 of Tl, Pb or Bi, HSE06 without spin–orbit coupling missed the measured gap by 0.5 eV on average, and was usually too wide."}, "notes": ["Whether the gap is direct is judged in the zone of the magnetic cell, which is twice as large as the crystal's primitive cell and folds its bands.", "That is with the moments along c, and is only an estimate, since a magnet's band edges may be other states in the two methods.", "The remaining notes are on the crystal's structure and ground state.", "Nearly all the compounds of At from which the hull is built are copies of like elements' compounds, so a missing competing phase is likelier than usual.", "Spin–orbit coupling, left out unless a result names it, is strong in At. In our r²SCAN tests it raised four astatides' formation energies by 0.2 eV per At atom, lowered KAtF₄'s by as much, and narrowed the astatides' gaps by up to 0.9 eV.", "r²SCAN+rVV10 can choose the wrong magnetic order, or give one to a crystal that really has none."], "caution": "The crystal's structure or ground state is in some doubt; see the notes after the results.", "values": {"band_gap_eV": 2.03, "gap_type": "indirect", "least_direct_gap_eV": 2.09, "band_gap_with_spin_orbit_eV": 1.54}, "structure": {"origin_choice": 2, "cell": {"a": 4.412, "b": 6.151, "c": 8.878}, "sites": [["Gd", "2a", 0.25, 0.25, 0.1317], ["Te", "2b", 0.25, 0.75, 0.114], ["At", "2b", 0.25, 0.75, 0.615]], "relaxed_in": "r²SCAN+rVV10", "starting_structure": "a guess, made by putting other elements into another crystal's structure, with its cell estimated from like compounds, by learned potentials and a fit to DFT's volumes"}, "ground_state": {"method": "r²SCAN+rVV10", "program": "dft", "energy_above_hull_meV_per_atom": 4, "band_gap_eV": 1.67, "band_gap_with_spin_orbit_eV": 1.18, "magnetic_order": "antiferromagnetic"}, "notes_on_the_results": {"notes": ["The gap with spin–orbit coupling is HSE06's, less the 0.49 eV that the coupling takes from the gap in r²SCAN+rVV10 on this structure.", "The remaining notes are on the crystal's structure and ground state.", "The crystal's relaxation moved far from the starting structure."]}, "run_times": {"this_property": ["HSE06 single point with band energies (12 atoms, 3×3×3 k-mesh, bands at 10 k-points, spin-polarised): 4.6 min on 16 vCPUs (Intel Xeon).", "PBEsol+U single point (12 atoms, 8 k-points, spin-polarised): 26 s on 4 vCPUs (Intel Xeon).", "HSE06 single point (12 atoms, 3×3×3 k-mesh, spin-polarised): 66 s on 16 vCPUs (Intel Xeon).", "Together these used 93 vCPU-minutes."]}}